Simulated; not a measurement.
{"series": "Adsorption of the disubstituted silanes, SiH2X2, on a free monolayer of h-BN", "what_changes": "the group X", "about": "These values are gathered from the members' own records, and the series may have further members that aren't given here. A pair of members is compared in the methods that have both. The methods disagree on it if two put it in opposite orders, each by more than any stated margin, and it's otherwise too close to tell if one is within that margin. Signs are counted likewise. A percentage is null where the mean size is within the margin. Agreement between methods doesn't show that they're right.", "quantities": [{"quantity": "adsorption energy, in eV", "methods_and_checks": ["Plane-wave PAW DFT, with one adsorbate in a periodic slab's cell. A learned potential proposed the poses, r²SCAN+rVV10 relaxed the best, and the other functionals took its lowest structure, which they relaxed again on metals and left as it was elsewhere, so another form may be lower in them. Each value is for the lowest structure found in which the adsorbate stays whole, counted from the clean slab and the free adsorbate, and is negative for binding. A member that reacted in every start, or in effect in its lowest structure, is missing. Reactions weren't searched for and no barrier was calculated, so a member with no remark on a lower product may be only metastable too. Members can also differ in their cell, as each one's coverage shows, and unlike surfaces in their slab's thickness and in how fully they're ended."], "members": [{"member": "SiH2Cl2", "note": "0.7 per nm²; no bond to the surface; its class is unchecked against measurements", "r²SCAN+rVV10": -0.31, "rev-vdW-DF2": -0.3, "RPBE-D3": -0.3, "HSE06-D3": -0.38, "ωB97M-V": -0.37}, {"member": "SiH2I2", "note": "0.7 per nm²; no bond to the surface; its class is unchecked against measurements", "r²SCAN+rVV10": -0.39, "rev-vdW-DF2": -0.38, "RPBE-D3": -0.39, "HSE06-D3": -0.54, "ωB97M-V": -0.49}, {"member": "SiH2(NEt2)2", "note": "0.7 per nm²; no bond to the surface; its class is unchecked against measurements", "r²SCAN+rVV10": -0.62, "rev-vdW-DF2": -0.6, "RPBE-D3": -0.62, "HSE06-D3": -0.68, "ωB97M-V": -0.75}, {"member": "SiH2(NHtBu)2", "note": "0.7 per nm²; no bond to the surface; its class is unchecked against measurements", "r²SCAN+rVV10": -0.62, "rev-vdW-DF2": -0.61, "RPBE-D3": -0.62, "HSE06-D3": -0.69, "ωB97M-V": -0.75}], "agreement": {"margin": 0.05, "all methods": {"on_each_member's_sign": {"agree": 4, "disagree": 0}, "on_each_pair's_order": {"agree": 5, "disagree": 0, "too_close_to_tell": 1}}, "rev-vdW-DF2 against r²SCAN+rVV10": {"on_each_member's_sign": {"agree": 4, "disagree": 0}, "on_each_pair's_order": {"agree": 5, "disagree": 0, "too_close_to_tell": 1}, "mean_difference": 0.0125, "mean_absolute_difference_as_percent_of_the_mean_size": 2.6, "mean_absolute_difference_in_changes_between_members_as_percent_of_their_mean_size": 2.6}, "RPBE-D3 against r²SCAN+rVV10": {"on_each_member's_sign": {"agree": 4, "disagree": 0}, "on_each_pair's_order": {"agree": 5, "disagree": 0, "too_close_to_tell": 1}, "mean_difference": 0.0025, "mean_absolute_difference_as_percent_of_the_mean_size": 0.5, "mean_absolute_difference_in_changes_between_members_as_percent_of_their_mean_size": 2.6}, "HSE06-D3 against r²SCAN+rVV10": {"on_each_member's_sign": {"agree": 4, "disagree": 0}, "on_each_pair's_order": {"agree": 5, "disagree": 0, "too_close_to_tell": 1}, "mean_difference": -0.0875, "mean_absolute_difference_as_percent_of_the_mean_size": 18.0, "mean_absolute_difference_in_changes_between_members_as_percent_of_their_mean_size": 23.3}, "ωB97M-V against r²SCAN+rVV10": {"on_each_member's_sign": {"agree": 4, "disagree": 0}, "on_each_pair's_order": {"agree": 5, "disagree": 0, "too_close_to_tell": 1}, "mean_difference": -0.105, "mean_absolute_difference_as_percent_of_the_mean_size": 21.6, "mean_absolute_difference_in_changes_between_members_as_percent_of_their_mean_size": 20.7}}}]}